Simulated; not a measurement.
{"property": "local vibrational modes of a defect", "host": "Hf₀.₅Zr₀.₅O₂ in hafnia's polar orthorhombic form, with Hf and Zr in alternate (001) planes", "formula": "HfZrO4", "defect": "an interstitial H paired with an interstitial O", "symbol": "H_i–O_i", "charge": "+1", "space_group_of_the_host": "Pc", "series": ["Local modes of an interstitial H paired with another defect, in Hf₀.₅Zr₀.₅O₂ in hafnia's polar orthorhombic form, with Hf and Zr in alternate (001) planes", "Local modes of H_i–O_i in Hf₀.₅Zr₀.₅O₂ in hafnia's polar orthorhombic form, with Hf and Zr in alternate (001) planes, by charge", "Local modes of H_i–O_i(+1) across hosts"], "method": "Every value is calculated by DFT, and not measured, in the plane-wave PAW program VASP 6.6.1, and is in the meta-GGA r²SCAN unless it's under another method's name. The cell has 96 sites, on the lattice of r²SCAN in our DFT code, with one mean-value k-point, a cutoff of 500 eV and the PAW files H_GW, Hf_sv_GW, O_GW_new and Zr_sv_GW. Its charge has a uniform background, and its forces no correction for that. Each run began with a rough one in PBEsol, from neutral atoms, whose mismatch in charge can set off a BRMIX warning there. The form and spin that it starts from were the lowest at this charge in HSE06, in a search of many sites, shapes and spins in our DFT code, on an earlier build, in which this charge is stable for some Fermi levels. That leaves out states whose carrier spreads into the host's bands. Such a search misses a lower form in about 4% of cases. r²SCAN relaxed that start, and moved each light atom (H#1 and O#2) by ±0.02 Å along three axes. The other force constants began as the perfect supercell's in r²SCAN, with guessed springs for new bonds. Those that a local mode needs were then calculated, by further moves along it, until at least 95% of it lay along calculated moves. That analysis is by our own code. To compare methods, the screened hybrid HSE06 and the GGAs PBEsol and RPBE were each set to relax the defect in that cell, and to move it there along the highest of those modes, up to three (only the highest of a degenerate set), allowing for a small change in their shape. All keep that one lattice. Each method's own would change its values. A stretch's anharmonic levels solve Schrödinger's equation on r²SCAN's curve along that mode alone. That leaves out its coupling to bends, rotation and the neighbours' own motion, which matters most for H between two atoms or in a strong hydrogen bond. There is no dispersion term, spin–orbit coupling, temperature or zero-point expansion of the lattice.", "lab_check": "For modes of H, r²SCAN passed a check against 43 measured lines, mostly stretches, in Si, Ge, III–V and II–VI compounds and oxides. Taking the anharmonic fundamental where one is given, it was 3.3% off on average and 12% at worst, and its changes between defects in one host were 15% off, with the right sign in all 61 that were over 3%. Ten of those stretches have only a harmonic value, which was 5% too high on average. With the same anharmonic shifts, HSE06 was about 4% off (mostly too high), PBEsol 6% (mostly too low) and RPBE 3%. For modes of heavier atoms, r²SCAN passed a check against 45 measured lines in semiconductors, with none in an oxide. It found no mode for one. Its harmonic values of the rest were 2.0% off on average and 9% at worst, and its changes between defects in one host were 8% off, with the right sign in 269 of the 270 that were over 3%. HSE06 was about 2% off, and PBEsol and RPBE 3 to 4% too low. Over both H and heavier atoms, 45 isotope shifts were 4.6% off. Most of the measured lines were read in abstracts, reviews and tables, and no mode in a gap of the host's bands was among them.", "known_error": "In 95 defects in oxides, nitrides and other crystals with wide gaps, a cell of about twice this size changed local modes by 0.5% on average and 2.6% at most, but for one that relaxed otherwise. A 2×2×2 k-mesh changed those of about 120 defects by 0.2% on average and 3% at most. Harder PAW files at 950 eV changed 115 defects' modes by 0.5% on average and 7% at most. Moving every atom changed three defects' by at most 0.2%. A mode near a band's edge can count as local in one cell and not in another, and one can be missed if it's weakly localised, above all in a gap, or if it lies mostly on a displaced neighbour. Under 1,000 cm⁻¹ HSE06's values, which come from its forces, are now and then rough. ", "definitions": "A local mode here lies outside the perfect crystal's phonon bands (over 1% above their top, or in a gap and 2.5% clear of them), and has at least 30% of its kinetic energy on the light atoms and their neighbours. The defect's other atoms may have modes of their own, which are given apart, and only where they were calculated and lie over 2% above the bands. The point group is that of the atoms within about 3 Å of the defect, to 0.05 Å. Modes that it makes degenerate are given as one, at their mean, since the cell's shape and its k-points can split them, and can lower the point group too. Wavenumbers are harmonic unless they're called anharmonic, and are for each element's commonest isotope. Whether a mode shows in infrared absorption or Raman scattering isn't calculated. A light atom's force constants and own wavenumbers are with every other atom held, along its three principal axes, and aren't lines of a spectrum. Its quartiles are those of the wavenumbers among which its kinetic energy along that axis is shared once all atoms move. Inside the host's bands these are rough, since they rest mostly on the perfect crystal's force constants, and are no sharp lines. A small v is a vacancy.", "structure_in_r²SCAN": {"shape": "One H lies between the sites, with 1 O at 0.97 Å. One O lies 0.81 Å from a 3-fold site of O, with 1 O at 1.45 Å, 2 Zr at 2.10 to 2.14 Å and 1 Hf at 2.71 Å. Those two atoms are 3.24 Å apart.", "point_group": "C1", "atoms_Å": {"H#1": "0.000 0.000 0.000", "O#2": "-2.119 0.480 -2.398", "O#3": "-0.716 0.512 -0.407", "O#4": "-2.159 0.944 -3.768", "Zr#5": "-2.992 2.392 -2.390", "Zr#6": "-0.209 -0.483 -2.519", "Hf#7": "0.074 2.449 0.095", "Hf#8": "-2.681 -0.443 0.087", "O#9": "1.095 -1.357 -1.201"}, "largest_force_left_eV/Å": 0.01}, "electrons_in_r²SCAN": {"net_spin_μB": 0, "least_gap_within_one_spin_at_the_k_point_eV": 4.52, "energies_of_other_net_spins_above_it_unrelaxed_eV": {"2 μB": 3.96}}, "top_of_the_host's_phonon_bands_in_r²SCAN": "784 cm⁻¹, from the force constants of a perfect cell of 144 sites. Those lack the long-range field of the longest longitudinal optical waves, which may lie higher, or in a gap. Without that field a gap among the optical bands can also close, and a mode in it then isn't listed.", "local_modes": [{"r²SCAN_wavenumber_cm⁻¹": 3622, "degeneracy": 1, "lies": "362% above the host's phonon bands", "motion": "It mainly stretches O#3–H#1.", "shares_of_its_kinetic_energy": {"H#1": 0.94, "O#3": 0.06}, "moves_for_a_longest_of_1": {"H#1": "0.73 -0.53 0.42", "O#3": "-0.05 0.03 -0.03"}, "changes_of_bonds_with_those_moves": {"H#1–O#3": 1.06, "H#1–Hf#7": 0.49}, "isotopes_in_r²SCAN": [{"change": "D in place of H at H#1", "wavenumber_cm⁻¹": 2634, "shift_cm⁻¹": -987.6, "ratio_of_H's_to_D's": 1.375}, {"change": "¹⁸O in place of ¹⁶O at O#3", "wavenumber_cm⁻¹": 3610, "shift_cm⁻¹": -11.4}], "anharmonic_in_r²SCAN": {"fundamental_cm⁻¹": 3434, "change_from_the_harmonic_%": -5.2, "first_overtone_cm⁻¹": 6668, "fundamental_with_D_cm⁻¹": 2536, "ratio_of_H's_to_D's": 1.354, "change_in_O#3–H#1_in_Å_and_energy_in_eV": ["-0.252 2.937", "-0.126 0.502", "0.000 0.000", "0.126 0.272", "0.252 0.824", "0.378 1.417", "0.504 1.940"]}, "by_method_cm⁻¹": {"r²SCAN": 3622, "HSE06": 3704, "PBEsol": 3432, "RPBE": 3521}, "methods'_range_as_%_of_their_mean": 7.6}, {"r²SCAN_wavenumber_cm⁻¹": 977, "degeneracy": 1, "lies": "25% above the host's phonon bands", "motion": "It mainly stretches O#4–O#2.", "shares_of_its_kinetic_energy": {"O#4": 0.53, "O#2": 0.46}, "moves_for_a_longest_of_1": {"H#1": "0.08 0.13 -0.04", "O#2": "0.10 -0.35 0.86", "O#4": "-0.03 0.11 -0.99"}, "changes_of_bonds_with_those_moves": {"H#1–Hf#7": -0.13, "O#2–O#4": 1.91, "O#2–Zr#5": 0.38, "O#2–Zr#6": -0.2, "O#2–Hf#8": -0.89}, "isotopes_in_r²SCAN": [{"change": "¹⁸O in place of ¹⁶O at O#2", "wavenumber_cm⁻¹": 952, "shift_cm⁻¹": -24.8}, {"change": "¹⁸O in place of ¹⁶O at O#4", "wavenumber_cm⁻¹": 947, "shift_cm⁻¹": -29.5}], "by_method_cm⁻¹": {"r²SCAN": 977, "HSE06": 1066, "PBEsol": 957, "RPBE": 940}, "methods'_range_as_%_of_their_mean": 12.8}, {"r²SCAN_wavenumber_cm⁻¹": 948, "degeneracy": 1, "lies": "21% above the host's phonon bands", "motion": "H#1 moves across its bond to O#3: a bend, or wag.", "shares_of_its_kinetic_energy": {"H#1": 0.9, "O#3": 0.06}, "moves_for_a_longest_of_1": {"H#1": "-0.54 -0.83 -0.10", "O#3": "0.04 0.05 0.00"}, "changes_of_bonds_with_those_moves": {"H#1–Hf#7": 0.86}, "isotopes_in_r²SCAN": [{"change": "D in place of H at H#1", "no_value": "It then mixes with other modes, or no longer counts as local."}, {"change": "¹⁸O in place of ¹⁶O at O#3", "wavenumber_cm⁻¹": 945, "shift_cm⁻¹": -3.1}], "by_method_cm⁻¹": {"r²SCAN": 948, "HSE06": 957, "PBEsol": 910, "RPBE": 937}, "methods'_range_as_%_of_their_mean": 5.0}, {"r²SCAN_wavenumber_cm⁻¹": 816, "degeneracy": 1, "lies": "4% above the host's phonon bands, but so near them that the longest longitudinal optical waves, which the cell lacks, may reach it", "motion": "H#1 moves across its bond to O#3: a bend, or wag.", "shares_of_its_kinetic_energy": {"H#1": 0.82, "O#3": 0.03}, "moves_for_a_longest_of_1": {"H#1": "0.39 -0.16 -0.91"}, "changes_of_bonds_with_those_moves": {"H#1–Hf#7": 0.19}, "isotopes_in_r²SCAN": [{"change": "D in place of H at H#1", "no_value": "It then mixes with other modes, or no longer counts as local."}]}], "light_atoms_in_r²SCAN": [{"atom": "H#1", "neighbours_Å": {"O#3": 0.97, "Hf#7": 2.451}, "angle_between_them_°": 61, "nearest_N_O_or_F_that_it_faces": "O#9, at 2.12 Å from it and 2.72 Å from O#3, with an angle of 119° at the H", "principal_axes": [{"axis": "-0.73 0.53 -0.42", "force_constant_eV/Å²": 45.9, "own_wavenumber_cm⁻¹": 3519, "quartiles_cm⁻¹": [3620, 3620, 3620]}, {"axis": "0.54 0.83 0.11", "force_constant_eV/Å²": 3.14, "own_wavenumber_cm⁻¹": 920, "quartiles_cm⁻¹": [950, 950, 950]}, {"axis": "-0.41 0.15 0.90", "force_constant_eV/Å²": 2.27, "own_wavenumber_cm⁻¹": 782, "quartiles_cm⁻¹": [820, 820, 820]}], "harmonic_zero_point_energy_saved_by_D_meV": 92}, {"atom": "O#2", "neighbours_Å": {"O#4": 1.447, "Zr#5": 2.101, "Zr#6": 2.142, "Hf#8": 2.71}, "principal_axes": [{"axis": "0.17 -0.43 0.89", "force_constant_eV/Å²": 30.8, "own_wavenumber_cm⁻¹": 723, "quartiles_cm⁻¹": [280, 610, 980]}, {"axis": "-0.65 0.63 0.43", "force_constant_eV/Å²": 16.7, "own_wavenumber_cm⁻¹": 533, "quartiles_cm⁻¹": [480, 550, 590]}, {"axis": "0.74 0.65 0.17", "force_constant_eV/Å²": 4.52, "own_wavenumber_cm⁻¹": 277, "quartiles_cm⁻¹": [170, 270, 340]}]}], "bonds_by_method_Å": {"H#1–O#3": {"r²SCAN": 0.97, "HSE06": 0.966, "PBEsol": 0.987, "RPBE": 0.977}, "H#1···O#9": {"r²SCAN": 2.117, "HSE06": 2.118, "PBEsol": 2.087, "RPBE": 2.096}, "O#2–O#4": {"r²SCAN": 1.447, "HSE06": 1.418, "PBEsol": 1.442, "RPBE": 1.458}}, "host_crystal": {"primitive_cell_Å": ["0.0000 5.0511 0.0000", "-0.0077 0.0000 5.0781", "5.2654 0.0000 -0.0080"], "supercell_matrices": {"96 sites": [[0, 0, 2], [1, 2, 0], [-2, 0, 1]]}}, "run_times": ["r²SCAN relaxation, force constants and local modes, in VASP, in the small cell (98 atoms): 4,701 s on 16 vCPUs (AMD EPYC).", "HSE06 relaxation and displacements, in VASP, in the small cell (98 atoms): 7,062 s on 32 vCPUs (AMD EPYC).", "PBEsol relaxation and displacements, in VASP, in the small cell (98 atoms): 900 s on 16 vCPUs (AMD EPYC).", "RPBE relaxation and displacements, in VASP, in the small cell (98 atoms): 1,014 s on 16 vCPUs (AMD EPYC).", "r²SCAN single point at another spin, in VASP, in the small cell (98 atoms): 307 s on 16 vCPUs (Intel Xeon)."]}